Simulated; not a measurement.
{"material": "I4/mmm Ca₄P₂O(110) on F-43m TiCoSb(110)", "family": "junctions of semiconductors and insulators", "design": {"substrate": "TiCoSb", "film": "Ca4P2O", "fit": 1}, "method": "One abrupt interface between two stoichiometric slabs in vacuum, at 0 K, with the film strained to the substrate. Indices are on the axes of each space group's standard setting. Each crystal was relaxed beforehand in r²SCAN+rVV10 in VASP. The learned potential PET-MAD ranked its faces and endings, and with D3 chose the arrangement, and but for magnetic metals and some other magnets set the film's thinning and inner displacements and each slab's far face, which DFT holds as they are. r²SCAN+rVV10 in our DFT code (PAW, 480 eV, dipole correction) relaxed up to 6 Å on each side of the interface, and the same atoms of each slab alone, for up to three pairs of endings. The values are those of the pair with the highest work of separation less the cost of its two cuts, which is the potential's less what the bare slabs gain in DFT. Band edges are those of the unstrained bulk crystals in HSE06, plus any spin–orbit shift from r²SCAN in VASP, lined up by the atoms' potentials in each slab's middle, and followed to the interface along any field there.", "check_against_measurements": {"summary": "The valence offsets were compared with published measurements on 103 pairs, whatever face was measured, and the conduction offsets on 40, many of them derived from measured gaps. They were 0.91 and 0.93 eV off (root mean square). Half of the valence offsets were within 0.38 eV, but 19 missed by over 1 eV, and the worst by 3.9 eV. Sorted afterwards, those with a face that is said to be made neutral by a partly filled plane, or with a warning of a field, did no better than predicting no change, and those with a gap of over 6 eV were about 1.2 eV off. The work and the dipole are unchecked. About a fifth of the library was added after this comparison: most of its magnets, ordered alloys and semimetals, every crystal of over 24 atoms, and those with Pr, Nd or a noble gas.", "properties": {"valence offset": {"bar": "missed, with a mean error in a change of 0.92 eV, against a bar of 0.35 and 1.76 for predicting no change", "least_change_taken_as_resolved": "0.95 eV"}, "conduction offset": {"bar": "missed, with a mean error in a change of 0.70 eV, against a bar of 0.35 and 1.42 for predicting no change", "least_change_taken_as_resolved": "0.95 eV"}}}, "known_limit": "Our DFT code often warns that a k-mesh, which is shifted off Γ, lacks the crystal's symmetry. For 107 bulk crystals with that warning, the HSE06 gaps were within 0.1 eV of VASP's. Its effect on the slabs is untested.", "warnings": ["Nothing tests how far the two crystals would react in time, or whether this interface could be grown. Other faces, endings or oxygen contents can give very different values."], "caution": "Some of these results are doubtful; see the notes after them.", "substrate": {"formula": "TiCoSb", "space_group": "F-43m", "lattice_lengths_A": [5.84, 5.84, 5.84], "face": "(110)", "cells_in_the_ending": 1, "outer_planes_before_relaxing": "TiCoSb, TiCoSb at 2.1 Å", "on_the_relaxed_bare_face": "each element's outermost atom lies at a depth of 0.0 Å for Sb, 0.4 Å for Ti and 0.4 Å for Co", "hse06_gap_eV": 1.4, "r2scan_rvv10_gap_without_spin_orbit_coupling_eV": 1.21, "spin_orbit_coupling_included": true, "bare_ionisation_energy_eV": 4.84, "bare_electron_affinity_eV": 3.44}, "film": {"formula": "Ca4P2O", "space_group": "I4/mmm", "lattice_lengths_A": [4.483, 4.483, 15.008], "face": "(110)", "cells_in_the_ending": 1, "outer_planes_before_relaxing": "Ca, Ca₂P₂O at 1.6 Å (the cut goes through a plane of Ca₂, and leaves it partly filled, with Ca)", "on_the_relaxed_bare_face": "each element's outermost atom lies at a depth of 0.0 Å for Ca, 1.2 Å for O and 1.4 Å for P", "note": "The lattice lengths are the unstrained crystal's, and the bare levels the strained film's.", "hse06_gap_eV": 2.04, "r2scan_rvv10_gap_without_spin_orbit_coupling_eV": 1.58, "spin_orbit_coupling_included": false, "bare_ionisation_energy_eV": 2.77, "bare_electron_affinity_eV": 0.73}, "fit": "2 cells of Ca₄P₂O(110) on 4 of TiCoSb(110), with [1-11] along [1-10], in 96.4 Å² and 216 atoms; the film is strained by +4.5% and −3.0% in the plane and +0.1% along its normal", "values": {"valence_offset_eV": -0.51, "conduction_offset_eV": 0.12, "work_of_separation_J_per_m2": 1.24, "shortest_distance_across_A": 2.42, "interface_dipole_eV": -2.59, "alignment": "between types I and II, as the two conduction edges are nearly level"}, "standard_errors": {}, "definitions": {"valence_offset_eV": "The film's valence edge less the substrate's.", "conduction_offset_eV": "The film's conduction edge less the substrate's.", "work_of_separation_J_per_m2": "The energy to part the interface into two relaxed slabs, with the film still strained.", "shortest_distance_across_A": "The shortest distance between an atom of the substrate and one of the film.", "interface_dipole_eV": "How far joining raises the film's levels against the substrate's, from where a common vacuum level puts them."}, "search": ["the learned potential PET-MAD, with D3's dispersion, relaxed 32 placings, and has a work of separation of 1.34 J/m² for this one", "TiCoSb ends, before relaxing and in one cell of its face, in TiCoSb, TiCoSb at 2.1 Å", "Ca₄P₂O ends, before relaxing and in one cell of its face, in Ca, Ca₂P₂O at 1.6 Å (the cut goes through a plane of Ca₂, and leaves it partly filled, with Ca)"], "other_endings": [], "bonding": "shortest distance across 2.42 Å (P–Co, the film's atom first); contacts within 1.17 times their covalent radii and 0.7 Å of both atoms' shortest: P–Co 2.1 per nm² at 2.42–2.55 Å, P–Ti 4.1 per nm² at 2.54–2.78 Å, Ca–Sb 9.3 per nm² at 2.85–3.50 Å, Ca–Ti 5.2 per nm² at 2.87–3.46 Å, Ca–Co 6.2 per nm² at 3.04–3.39 Å", "structure": {"cell_A": [[-8.258, 0.0, 0.0], [-4.129, -11.679, 0.0], [0.0, 0.0, 53.76]], "symbols": "Ti Co Sb Ti Co Sb Ti Co Sb Ti Co Sb Ti Co Sb Ti Co Sb Ti Co Sb Ti Co Sb Ti Co Sb Ti Co Sb Ti Co Sb Ti Co Sb Ti Co Sb Ti Co Sb Ti Co Sb Ti Co Sb Ti Co Sb Ti Co Sb Ti Co Sb Ti Co Sb Ti Co Sb Ti Co Sb Ti Co Sb Ti Co Sb Ti Co Sb Ti Co Sb Ti Co Sb Ti Co Sb Ti Co Sb Ti Co Sb Ti Co Sb Ti Co Sb Ti Co Sb Ti Co Sb Ti Co Sb Ti Co Sb Ti Co Sb Ti Co Sb Ti Co Sb Ti Co Sb Ti Co Sb Ti Co Sb Ti Co Sb Ti Co Sb Ca Ca Ca P P O Ca Ca Ca Ca P P O Ca Ca Ca Ca P P O Ca Ca Ca Ca P P O Ca Ca Ca Ca P P O Ca Ca Ca Ca P P O Ca Ca Ca Ca P P O Ca Ca Ca Ca P P O Ca Ca Ca Ca P P O Ca Ca Ca Ca P P O Ca Ca Ca Ca P P O Ca Ca Ca Ca P P O Ca", "substrate_atoms": 132, "positions_from_the_learned_potential_A": [[-8.26, -5.93, 6.95], [-6.2, -1.54, 6.98], [-8.26, -3.03, 6.64], [-6.19, -2.92, 8.79], [-8.26, -4.43, 8.86], [-6.2, -5.84, 8.91], [-8.26, -5.85, 10.94], [-6.2, -1.47, 10.95], [-8.26, -2.93, 10.9], [-6.19, -2.92, 12.98], [-8.26, -4.38, 12.98], [-6.19, -5.84, 12.98], [-8.26, -5.84, 15.04], [-6.19, -1.46, 15.04], [-8.26, -2.92, 15.04], [-6.19, -2.92, 17.11], [-8.26, -4.38, 17.11], [-6.19, -5.84, 17.11], [-8.26, -5.84, 19.17], [-6.19, -1.46, 19.17], [-8.26, -2.92, 19.17], [-6.19, -2.92, 21.24], [-8.26, -4.38, 21.24], [-6.19, -5.84, 21.24], [-8.24, -5.83, 23.32], [-6.21, -1.46, 23.28], [-8.26, -2.93, 23.3], [-6.19, -2.89, 25.34], [-8.31, -4.39, 25.36], [-6.24, -5.85, 25.48], [-8.69, -5.9, 27.7], [-6.21, -1.47, 27.26], [-8.41, -2.78, 27.29], [-4.13, -5.93, 6.95], [-2.07, -1.54, 6.98], [-4.13, -3.03, 6.64], [-2.06, -2.92, 8.79], [-4.13, -4.43, 8.86], [-2.07, -5.84, 8.91], [-4.13, -5.85, 10.94], [-2.07, -1.47, 10.95], [-4.13, -2.93, 10.9], [-2.06, -2.92, 12.98], [-4.13, -4.38, 12.98], [-2.06, -5.84, 12.98], [-4.13, -5.84, 15.04], [-2.06, -1.46, 15.04], [-4.13, -2.92, 15.04], [-2.06, -2.92, 17.11], [-4.13, -4.38, 17.11], [-10.32, -5.84, 17.11], [-4.13, -5.84, 19.17], [-2.06, -1.46, 19.17], [-4.13, -2.92, 19.17], [-2.06, -2.92, 21.24], [-4.13, -4.38, 21.24], [-2.06, -5.84, 21.24], [-4.16, -5.83, 23.31], [-2.07, -1.48, 23.3], [-4.15, -2.92, 23.28], [-2.12, -2.93, 25.31], [-4.15, -4.41, 25.3], [-2.08, -5.84, 25.29], [-4.02, -5.98, 27.46], [-2.15, -1.28, 27.57], [-4.08, -3.01, 27.39], [-4.13, -0.09, 6.95], [-6.2, -7.38, 6.98], [-8.26, -8.87, 6.64], [-6.19, -8.76, 8.79], [-8.26, -10.27, 8.86], [-2.07, -0.0, 8.91], [-4.13, -0.01, 10.94], [-6.2, -7.31, 10.95], [-8.26, -8.77, 10.9], [-6.19, -8.76, 12.98], [-8.26, -10.22, 12.98], [-2.06, 0.0, 12.98], [-8.26, -11.68, 15.04], [-6.19, -7.3, 15.04], [-8.26, -8.76, 15.04], [-6.19, -8.76, 17.11], [-8.26, -10.22, 17.11], [-6.19, -11.68, 17.11], [-8.26, -11.68, 19.17], [-6.19, -7.3, 19.17], [-8.26, -8.76, 19.17], [-6.19, -8.76, 21.24], [-8.26, -10.22, 21.24], [-6.19, -11.68, 21.24], [-8.25, -11.68, 23.3], [-6.19, -7.28, 23.32], [-8.24, -8.75, 23.26], [-6.13, -8.76, 25.28], [-8.22, -10.25, 25.26], [-2.03, -0.0, 25.36], [-4.07, -0.13, 27.33], [-6.11, -7.18, 27.64], [-8.06, -8.7, 27.26], [-8.26, -0.09, 6.95], [-10.33, -7.38, 6.98], [-4.13, -8.87, 6.64], [-10.32, -8.76, 8.79], [-4.13, -10.27, 8.86], [-6.2, -0.0, 8.91], [-8.26, -0.01, 10.94], [-10.32, -7.31, 10.95], [-4.13, -8.77, 10.9], [-10.32, -8.76, 12.98], [-4.13, -10.22, 12.98], [-6.19, 0.0, 12.98], [-4.13, -11.68, 15.04], [-10.32, -7.3, 15.04], [-4.13, -8.76, 15.04], [-10.32, -8.76, 17.11], [-4.13, -10.22, 17.11], [-10.32, -11.68, 17.11], [-4.13, -11.68, 19.17], [-10.32, -7.3, 19.17], [-4.13, -8.76, 19.17], [-10.32, -8.76, 21.24], [-4.13, -10.22, 21.24], [-10.32, -11.68, 21.24], [-8.25, -0.0, 23.28], [-10.31, -7.31, 23.26], [-4.12, -8.75, 23.26], [-10.3, -8.77, 25.28], [-4.13, -10.24, 25.28], [-10.33, -11.65, 25.34], [-8.25, -0.01, 27.57], [-10.3, -7.36, 27.25], [-4.13, -8.82, 27.37], [-5.94, -2.02, 47.12], [-12.01, -10.75, 45.55], [-2.86, -1.09, 45.58], [-6.33, -9.63, 45.67], [-8.37, -2.17, 45.67], [-5.17, -0.38, 45.93], [-8.9, -10.27, 44.54], [-5.82, -1.51, 44.11], [-8.88, -2.12, 42.63], [-5.99, -9.92, 42.62], [-3.33, -0.93, 42.6], [-11.45, -11.06, 42.65], [-6.33, -3.13, 42.7], [-5.86, -1.65, 41.11], [-8.95, -10.41, 41.11], [-11.98, -10.87, 39.53], [-2.83, -1.18, 39.53], [-6.45, -9.73, 39.52], [-8.36, -2.32, 39.52], [-5.34, -0.19, 39.53], [-8.95, -10.41, 37.94], [-5.86, -1.65, 37.94], [-8.88, -2.12, 36.35], [-5.93, -9.94, 36.35], [-3.35, -0.97, 36.35], [-11.46, -11.08, 36.35], [-6.37, -3.11, 36.35], [-5.86, -1.65, 34.77], [-8.95, -10.41, 34.77], [-3.84, -10.82, 33.16], [-2.88, -1.17, 33.4], [-6.42, -9.62, 33.22], [-8.39, -2.32, 33.27], [-5.11, -0.27, 33.13], [-8.81, -10.16, 31.83], [-5.75, -1.28, 31.17], [-0.8, -2.04, 30.31], [-6.0, -9.73, 29.75], [-3.27, -0.56, 29.66], [-11.91, -11.24, 30.25], [-5.84, -3.2, 30.33], [-9.96, -10.06, 28.86], [-8.01, -7.85, 47.12], [-9.95, -4.91, 45.55], [-4.92, -6.93, 45.58], [-4.26, -3.79, 45.67], [-10.43, -8.01, 45.67], [-7.23, -6.22, 45.93], [-6.83, -4.43, 44.54], [-7.89, -7.35, 44.11], [-10.94, -7.96, 42.63], [-3.92, -4.08, 42.62], [-5.39, -6.77, 42.6], [-9.38, -5.22, 42.65], [-8.4, -8.97, 42.7], [-7.92, -7.49, 41.11], [-6.89, -4.57, 41.11], [-9.91, -5.04, 39.53], [-4.9, -7.02, 39.53], [-4.38, -3.89, 39.52], [-10.43, -8.16, 39.52], [-7.41, -6.03, 39.53], [-6.89, -4.57, 37.94], [-7.92, -7.49, 37.94], [-10.95, -7.95, 36.35], [-3.87, -4.1, 36.35], [-5.42, -6.81, 36.35], [-9.4, -5.24, 36.35], [-8.44, -8.95, 36.35], [-7.92, -7.49, 34.77], [-6.89, -4.57, 34.77], [-9.88, -5.06, 33.33], [-4.92, -6.99, 33.4], [-4.27, -3.92, 33.36], [-10.48, -8.14, 33.34], [-7.27, -6.06, 33.16], [-6.81, -4.33, 31.82], [-7.69, -7.23, 31.24], [-10.82, -7.5, 30.38], [-3.75, -3.93, 30.42], [-5.25, -6.6, 29.76], [-9.22, -5.05, 30.13], [-8.96, -8.73, 30.29], [-6.45, -4.35, 28.66]], "relaxed_positions_A": [[-8.26, -5.93, 6.95], [-6.2, -1.54, 6.98], [-8.26, -3.03, 6.64], [-6.19, -2.92, 8.79], [-8.26, -4.43, 8.86], [-6.2, -5.84, 8.91], [-8.26, -5.85, 10.94], [-6.2, -1.47, 10.95], [-8.26, -2.93, 10.9], [-6.19, -2.92, 12.98], [-8.26, -4.38, 12.98], [-6.19, -5.84, 12.98], [-8.26, -5.84, 15.04], [-6.19, -1.46, 15.04], [-8.26, -2.92, 15.04], [-6.19, -2.92, 17.11], [-8.26, -4.38, 17.11], [-6.19, -5.84, 17.11], [-8.26, -5.84, 19.17], [-6.19, -1.46, 19.17], [-8.26, -2.92, 19.17], [-6.19, -2.92, 21.24], [-8.26, -4.38, 21.24], [-6.19, -5.84, 21.24], [-8.24, -5.83, 23.33], [-6.2, -1.45, 23.3], [-8.26, -2.93, 23.31], [-6.19, -2.89, 25.38], [-8.3, -4.37, 25.39], [-6.24, -5.83, 25.48], [-8.66, -5.89, 27.67], [-6.19, -1.45, 27.32], [-8.4, -2.79, 27.33], [-4.13, -5.93, 6.95], [-2.07, -1.54, 6.98], [-4.13, -3.03, 6.64], [-2.06, -2.92, 8.79], [-4.13, -4.43, 8.86], [-2.07, -5.84, 8.91], [-4.13, -5.85, 10.94], [-2.07, -1.47, 10.95], [-4.13, -2.93, 10.9], [-2.06, -2.92, 12.98], [-4.13, -4.38, 12.98], [-2.06, -5.84, 12.98], [-4.13, -5.84, 15.04], [-2.06, -1.46, 15.04], [-4.13, -2.92, 15.04], [-2.06, -2.92, 17.11], [-4.13, -4.38, 17.11], [-10.32, -5.84, 17.11], [-4.13, -5.84, 19.17], [-2.06, -1.46, 19.17], [-4.13, -2.92, 19.17], [-2.06, -2.92, 21.24], [-4.13, -4.38, 21.24], [-2.06, -5.84, 21.24], [-4.16, -5.84, 23.32], [-2.07, -1.47, 23.31], [-4.15, -2.92, 23.29], [-2.12, -2.89, 25.34], [-4.15, -4.4, 25.32], [-2.08, -5.81, 25.31], [-4.04, -5.98, 27.5], [-2.14, -1.28, 27.55], [-4.06, -3.0, 27.41], [-4.13, -0.09, 6.95], [-6.2, -7.38, 6.98], [-8.26, -8.87, 6.64], [-6.19, -8.76, 8.79], [-8.26, -10.27, 8.86], [-2.07, -0.0, 8.91], [-4.13, -0.01, 10.94], [-6.2, -7.31, 10.95], [-8.26, -8.77, 10.9], [-6.19, -8.76, 12.98], [-8.26, -10.22, 12.98], [-2.06, 0.0, 12.98], [-8.26, -11.68, 15.04], [-6.19, -7.3, 15.04], [-8.26, -8.76, 15.04], [-6.19, -8.76, 17.11], [-8.26, -10.22, 17.11], [-6.19, -11.68, 17.11], [-8.26, -11.68, 19.17], [-6.19, -7.3, 19.17], [-8.26, -8.76, 19.17], [-6.19, -8.76, 21.24], [-8.26, -10.22, 21.24], [-6.19, -11.68, 21.24], [-8.25, -11.68, 23.31], [-6.19, -7.28, 23.33], [-8.24, -8.75, 23.27], [-6.14, -8.73, 25.31], [-8.23, -10.24, 25.3], [-2.01, 0.03, 25.36], [-4.05, -0.12, 27.33], [-6.08, -7.2, 27.59], [-8.07, -8.69, 27.3], [-8.26, -0.09, 6.95], [-10.33, -7.38, 6.98], [-4.13, -8.87, 6.64], [-10.32, -8.76, 8.79], [-4.13, -10.27, 8.86], [-6.2, -0.0, 8.91], [-8.26, -0.01, 10.94], [-10.32, -7.31, 10.95], [-4.13, -8.77, 10.9], [-10.32, -8.76, 12.98], [-4.13, -10.22, 12.98], [-6.19, 0.0, 12.98], [-4.13, -11.68, 15.04], [-10.32, -7.3, 15.04], [-4.13, -8.76, 15.04], [-10.32, -8.76, 17.11], [-4.13, -10.22, 17.11], [-10.32, -11.68, 17.11], [-4.13, -11.68, 19.17], [-10.32, -7.3, 19.17], [-4.13, -8.76, 19.17], [-10.32, -8.76, 21.24], [-4.13, -10.22, 21.24], [-10.32, -11.68, 21.24], [-8.25, -0.01, 23.29], [-10.31, -7.3, 23.28], [-4.11, -8.75, 23.27], [-10.29, -8.76, 25.32], [-4.11, -10.23, 25.3], [-10.33, -11.65, 25.36], [-8.29, -0.01, 27.58], [-10.31, -7.36, 27.26], [-4.13, -8.82, 27.37], [-5.96, -2.03, 47.17], [-12.03, -10.76, 45.6], [-2.88, -1.11, 45.62], [-6.35, -9.65, 45.71], [-8.39, -2.18, 45.71], [-5.19, -0.39, 45.97], [-8.92, -10.28, 44.59], [-5.84, -1.52, 44.16], [-8.9, -2.13, 42.68], [-6.01, -9.93, 42.67], [-3.35, -0.94, 42.65], [-11.47, -11.07, 42.7], [-6.36, -3.15, 42.75], [-5.88, -1.66, 41.16], [-8.97, -10.42, 41.16], [-12.0, -10.89, 39.57], [-2.85, -1.19, 39.57], [-6.47, -9.74, 39.57], [-8.38, -2.34, 39.57], [-5.36, -0.2, 39.57], [-8.97, -10.42, 37.99], [-5.88, -1.66, 37.99], [-8.9, -2.13, 36.4], [-5.95, -9.95, 36.4], [-3.37, -0.98, 36.4], [-11.48, -11.09, 36.4], [-6.39, -3.12, 36.4], [-5.88, -1.66, 34.81], [-8.97, -10.42, 34.81], [-3.85, -10.82, 33.21], [-2.9, -1.18, 33.45], [-6.44, -9.63, 33.3], [-8.4, -2.34, 33.32], [-5.11, -0.28, 33.18], [-8.78, -10.2, 31.87], [-5.75, -1.32, 31.24], [-0.82, -2.07, 30.33], [-6.0, -9.75, 29.77], [-3.3, -0.57, 29.71], [-11.92, -11.28, 30.29], [-5.88, -3.21, 30.35], [-9.96, -10.13, 28.87], [-8.03, -7.87, 47.17], [-9.97, -4.92, 45.6], [-4.94, -6.95, 45.62], [-4.28, -3.81, 45.71], [-10.45, -8.02, 45.71], [-7.25, -6.23, 45.97], [-6.85, -4.44, 44.59], [-7.91, -7.36, 44.16], [-10.96, -7.97, 42.68], [-3.94, -4.09, 42.67], [-5.41, -6.78, 42.65], [-9.4, -5.23, 42.7], [-8.42, -8.99, 42.75], [-7.94, -7.5, 41.16], [-6.91, -4.58, 41.16], [-9.93, -5.05, 39.57], [-4.92, -7.03, 39.57], [-4.4, -3.9, 39.57], [-10.45, -8.18, 39.57], [-7.43, -6.04, 39.57], [-6.91, -4.58, 37.99], [-7.94, -7.5, 37.99], [-10.97, -7.97, 36.4], [-3.89, -4.11, 36.4], [-5.44, -6.82, 36.4], [-9.42, -5.26, 36.4], [-8.46, -8.96, 36.4], [-7.94, -7.5, 34.81], [-6.91, -4.58, 34.81], [-9.9, -5.07, 33.37], [-4.95, -7.01, 33.44], [-4.3, -3.92, 33.4], [-10.49, -8.17, 33.4], [-7.29, -6.09, 33.19], [-6.85, -4.34, 31.85], [-7.7, -7.24, 31.23], [-10.84, -7.56, 30.48], [-3.79, -3.97, 30.46], [-5.24, -6.62, 29.79], [-9.26, -5.09, 30.13], [-8.98, -8.78, 30.32], [-6.43, -4.38, 28.67]], "largest_force_eV_per_A": 0.047}, "notes_on_the_results": {"warnings": ["Alone, the slab of TiCoSb has states deep in its gap, as a face that isn't fully reconstructed does. Its bare levels, the dipole and the work may therefore be far from a real surface's, and so may the line-up where the crystals hardly bond.", "Ca₄P₂O's bare levels, and so the dipole, are those of its partly filled plane, and may be far from a real surface's. So may the line-up, where the crystals hardly bond."]}, "run_times": ["structure search with the learned potential PET-MAD and D3 (216 atoms): 477 s on 16 vCPUs (AMD EPYC).", "r²SCAN+rVV10 potentials and edges of a bulk crystal in our DFT code, 2 runs (3 to 7 atoms): 5 to 10 s each on 16 vCPUs (AMD EPYC, Intel Xeon).", "HSE06 band edges of a bulk crystal in our DFT code, 2 runs (3 to 7 atoms): 6 to 9 s each on 16 vCPUs (AMD EPYC).", "r²SCAN+rVV10 relaxation of a slab in our DFT code, 3 runs (84 to 216 atoms): 79 to 809 s each on 16 vCPUs (Intel Xeon).", "r²SCAN+rVV10 single point of a slab in our DFT code, 3 runs (84 to 216 atoms): 77 to 776 s each on 16 vCPUs (Intel Xeon)."]}